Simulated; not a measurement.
{"material": "P-3m1 HfS₂(0001) on Fd-3m Ge(111)", "family": "junctions of semiconductors and insulators", "design": {"substrate": "Ge", "film": "HfS2", "fit": 1}, "method": "One abrupt interface between two stoichiometric slabs in vacuum, at 0 K, with the film strained to the substrate. Indices are on the axes of each space group's standard setting. Each crystal was relaxed beforehand in r²SCAN+rVV10 in VASP. The learned potential PET-MAD ranked its faces and endings, and with D3 chose the arrangement, and but for magnetic metals and some other magnets set the film's thinning and inner displacements and each slab's far face, which DFT holds as they are. r²SCAN+rVV10 in our DFT code (PAW, 480 eV, dipole correction) relaxed up to 6 Å on each side of the interface, and the same atoms of each slab alone, for up to three pairs of endings. The values are those of the pair with the highest work of separation less the cost of its two cuts, which is the potential's less what the bare slabs gain in DFT. Band edges are those of the unstrained bulk crystals in HSE06, plus any spin–orbit shift from r²SCAN in VASP, lined up by the atoms' potentials in each slab's middle, and followed to the interface along any field there.", "check_against_measurements": {"summary": "The valence offsets were compared with published measurements on 103 pairs, whatever face was measured, and the conduction offsets on 40, many of them derived from measured gaps. They were 0.91 and 0.93 eV off (root mean square). Half of the valence offsets were within 0.38 eV, but 19 missed by over 1 eV, and the worst by 3.9 eV. Sorted afterwards, those with a face that is said to be made neutral by a partly filled plane, or with a warning of a field, did no better than predicting no change, and those with a gap of over 6 eV were about 1.2 eV off. The work and the dipole are unchecked. About a fifth of the library was added after this comparison: most of its magnets, ordered alloys and semimetals, every crystal of over 24 atoms, and those with Pr, Nd or a noble gas.", "properties": {"valence offset": {"bar": "missed, with a mean error in a change of 0.92 eV, against a bar of 0.35 and 1.76 for predicting no change", "least_change_taken_as_resolved": "0.95 eV"}, "conduction offset": {"bar": "missed, with a mean error in a change of 0.70 eV, against a bar of 0.35 and 1.42 for predicting no change", "least_change_taken_as_resolved": "0.95 eV"}}}, "known_limit": "Our DFT code often warns that a k-mesh, which is shifted off Γ, lacks the crystal's symmetry. For 107 bulk crystals with that warning, the HSE06 gaps were within 0.1 eV of VASP's. Its effect on the slabs is untested.", "warnings": ["Nothing tests how far the two crystals would react in time, or whether this interface could be grown. Other faces, endings or oxygen contents can give very different values."], "caution": "Some of these results are doubtful; see the notes after them.", "substrate": {"formula": "Ge", "space_group": "Fd-3m", "lattice_lengths_A": [5.658, 5.658, 5.658], "face": "(111)", "cells_in_the_ending": 1, "outer_planes_before_relaxing": "Ge, Ge at 0.8 Å", "hse06_gap_eV": 0.67, "r2scan_rvv10_gap_without_spin_orbit_coupling_eV": 0.44, "spin_orbit_coupling_included": true, "bare_ionisation_energy_eV": 5.1, "bare_electron_affinity_eV": 4.43}, "film": {"formula": "HfS2", "space_group": "P-3m1", "lattice_lengths_A": [3.63, 3.63, 5.885], "face": "(0001)", "cells_in_the_ending": 1, "outer_planes_before_relaxing": "S, Hf at 1.4 Å, S at 2.9 Å", "on_the_relaxed_bare_face": "each element's outermost atom lies at a depth of 0.0 Å for S and 1.5 Å for Hf", "note": "The lattice lengths are the unstrained crystal's, and the bare levels the strained film's.", "hse06_gap_eV": 1.85, "r2scan_rvv10_gap_without_spin_orbit_coupling_eV": 1.33, "spin_orbit_coupling_included": true, "bare_ionisation_energy_eV": 6.62, "bare_electron_affinity_eV": 4.77}, "fit": "4 cells of HfS₂(0001) on 3 of Ge(111), with [2-1-10] along [1-21], in 41.6 Å² and 93 atoms; the film is strained by −4.5% and −4.5% in the plane and +4.3% along its normal", "values": {"valence_offset_eV": -0.9, "conduction_offset_eV": 0.27, "work_of_separation_J_per_m2": 0.56, "shortest_distance_across_A": 2.62, "interface_dipole_eV": 0.61, "alignment": "straddling (type I), with the lower conduction edge in Ge and the higher valence edge in Ge"}, "standard_errors": {}, "definitions": {"valence_offset_eV": "The film's valence edge less the substrate's.", "conduction_offset_eV": "The film's conduction edge less the substrate's.", "work_of_separation_J_per_m2": "The energy to part the interface into two relaxed slabs, with the film still strained.", "shortest_distance_across_A": "The shortest distance between an atom of the substrate and one of the film.", "interface_dipole_eV": "How far joining raises the film's levels against the substrate's, from where a common vacuum level puts them."}, "search": ["the learned potential PET-MAD, with D3's dispersion, relaxed 32 placings, and has a work of separation of 0.62 J/m² for this one", "Ge ends, before relaxing and in one cell of its face, in Ge, Ge at 0.8 Å", "HfS₂ ends, before relaxing and in one cell of its face, in S, Hf at 1.4 Å, S at 2.9 Å", "the far face of Ge, away from the interface, is capped with hydrogen, which the count of atoms includes"], "other_endings": [], "bonding": "shortest distance across 2.62 Å (S–Ge, the film's atom first); contacts within 1.17 times their covalent radii and 0.7 Å of both atoms' shortest: S–Ge 4.8 per nm² at 2.62 Å", "structure": {"cell_A": [[0.0, 6.93, 0.0], [-6.001, -3.465, 0.0], [0.0, 0.0, 60.48]], "symbols": "Ge Ge Ge Ge Ge Ge Ge Ge Ge Ge Ge Ge Ge Ge H Ge Ge Ge Ge Ge Ge Ge Ge Ge Ge Ge Ge Ge Ge H Ge Ge Ge Ge Ge Ge Ge Ge Ge Ge Ge Ge Ge Ge H S Hf S S Hf S S Hf S S Hf S S Hf S S Hf S S Hf S S Hf S S Hf S S Hf S S Hf S S Hf S S Hf S S Hf S S Hf S S Hf S", "substrate_atoms": 45, "positions_from_the_learned_potential_A": [[-1.99, 1.16, 9.04], [-3.99, 2.31, 9.81], [-3.99, 2.31, 12.26], [-3.99, 0.0, 13.08], [-4.0, 0.0, 15.53], [-2.0, 1.15, 16.35], [-2.0, 1.15, 18.8], [-4.0, 2.31, 19.61], [-4.0, 2.31, 22.06], [-4.0, 0.0, 22.88], [-4.01, -0.03, 25.33], [-2.01, 1.16, 26.09], [-2.0, 1.17, 28.53], [-3.99, 2.22, 29.45], [-1.99, 1.16, 7.49], [-3.99, 4.62, 9.04], [-5.99, -1.15, 9.81], [-5.99, -1.15, 12.26], [-5.99, 3.47, 13.08], [0.0, 0.0, 15.53], [-4.0, -2.31, 16.35], [-4.0, -2.31, 18.8], [-6.0, -1.15, 19.61], [-6.0, -1.15, 22.06], [0.0, 0.0, 22.88], [-5.98, -3.45, 25.33], [-4.01, -2.31, 26.3], [-4.0, -2.29, 28.85], [-0.09, 2.37, 29.45], [-3.99, 4.62, 7.49], [-5.99, 1.16, 9.04], [-1.99, 5.78, 9.81], [-1.99, 5.78, 12.26], [-1.99, 3.47, 13.08], [-2.0, 3.46, 15.53], [-0.0, 4.62, 16.35], [-0.0, 4.62, 18.8], [-2.0, 5.77, 19.61], [-2.0, 5.77, 22.06], [-2.0, 3.46, 22.88], [-2.03, 3.49, 25.33], [-0.01, 4.62, 26.1], [-0.0, 4.64, 28.54], [-1.91, -1.08, 29.46], [-5.99, 1.16, 7.49], [-2.97, 2.93, 52.99], [-4.97, 2.93, 51.47], [-3.97, -2.26, 49.97], [-2.98, 2.93, 46.93], [-4.97, 2.93, 45.42], [-3.97, -2.27, 43.9], [-2.98, 2.93, 40.79], [-4.97, 2.93, 39.28], [-3.97, -2.27, 37.76], [-2.99, 2.9, 34.87], [-4.98, 2.93, 33.41], [-3.98, -2.28, 31.9], [-2.97, -0.53, 52.99], [-4.97, -0.53, 51.47], [-3.97, 1.2, 49.97], [-2.98, -0.54, 46.93], [-4.97, -0.54, 45.42], [-3.97, 1.2, 43.9], [-2.98, -0.54, 40.79], [-4.97, -0.54, 39.28], [-3.97, 1.2, 37.76], [-2.96, -0.54, 34.87], [-4.98, -0.55, 33.41], [-3.98, 1.24, 31.79], [-5.98, 1.2, 52.99], [-1.97, 4.66, 51.47], [-0.97, -0.53, 49.97], [-5.98, 1.2, 46.93], [-1.97, 4.66, 45.42], [-0.97, -0.54, 43.9], [-5.98, 1.2, 40.79], [-1.97, 4.66, 39.28], [-0.97, -0.54, 37.76], [-5.98, 1.19, 34.88], [-1.98, 4.65, 33.41], [-1.03, -0.57, 31.8], [-5.98, -2.26, 52.99], [-1.97, 1.2, 51.47], [-0.97, 2.94, 49.97], [-5.98, -2.27, 46.93], [-1.97, 1.2, 45.42], [-0.97, 2.93, 43.9], [-5.98, -2.27, 40.79], [-1.97, 1.2, 39.28], [-0.97, 2.93, 37.76], [-5.99, -2.26, 34.87], [-1.98, 1.19, 33.36], [-0.94, 2.89, 31.79]], "relaxed_positions_A": [[-1.99, 1.16, 9.04], [-3.99, 2.31, 9.81], [-3.99, 2.31, 12.26], [-3.99, 0.0, 13.08], [-4.0, 0.0, 15.53], [-2.0, 1.15, 16.35], [-2.0, 1.15, 18.8], [-4.0, 2.31, 19.61], [-4.0, 2.31, 22.06], [-4.0, 0.0, 22.88], [-4.01, -0.02, 25.34], [-2.01, 1.16, 26.1], [-2.0, 1.15, 28.53], [-3.98, 2.23, 29.41], [-1.99, 1.16, 7.49], [-3.99, 4.62, 9.04], [-5.99, -1.15, 9.81], [-5.99, -1.15, 12.26], [-5.99, 3.47, 13.08], [0.0, 0.0, 15.53], [-4.0, -2.31, 16.35], [-4.0, -2.31, 18.8], [-6.0, -1.15, 19.61], [-6.0, -1.15, 22.06], [0.0, 0.0, 22.88], [-5.99, -3.45, 25.34], [-4.01, -2.31, 26.24], [-4.0, -2.31, 28.75], [-0.07, 2.34, 29.41], [-3.99, 4.62, 7.49], [-5.99, 1.16, 9.04], [-1.99, 5.78, 9.81], [-1.99, 5.78, 12.26], [-1.99, 3.47, 13.08], [-2.0, 3.46, 15.53], [0.0, 4.62, 16.35], [0.0, 4.62, 18.8], [-2.0, 5.77, 19.61], [-2.0, 5.77, 22.06], [-2.0, 3.46, 22.88], [-2.02, 3.48, 25.34], [-0.0, 4.62, 26.12], [-0.0, 4.63, 28.57], [-1.94, -1.1, 29.42], [-5.99, 1.16, 7.49], [-2.97, 2.93, 53.08], [-4.97, 2.92, 51.57], [-3.97, -2.27, 50.06], [-2.97, 2.92, 47.02], [-4.97, 2.92, 45.51], [-3.97, -2.28, 44.0], [-2.97, 2.92, 40.88], [-4.97, 2.92, 39.37], [-3.97, -2.28, 37.86], [-2.98, 2.91, 34.91], [-4.97, 2.92, 33.43], [-3.96, -2.28, 31.92], [-2.97, -0.54, 53.08], [-4.97, -0.54, 51.57], [-3.97, 1.2, 50.06], [-2.97, -0.54, 47.02], [-4.97, -0.54, 45.51], [-3.97, 1.19, 44.0], [-2.97, -0.54, 40.88], [-4.97, -0.54, 39.37], [-3.97, 1.19, 37.86], [-2.95, -0.55, 34.91], [-4.96, -0.55, 33.42], [-3.96, 1.24, 31.83], [-5.97, 1.2, 53.08], [-1.97, 4.66, 51.57], [-0.97, -0.54, 50.06], [-5.97, 1.19, 47.02], [-1.97, 4.65, 45.51], [-0.97, -0.54, 44.0], [-5.97, 1.19, 40.88], [-1.97, 4.65, 39.37], [-0.97, -0.54, 37.86], [-5.96, 1.18, 34.9], [-1.97, 4.65, 33.43], [-1.01, -0.57, 31.84], [-5.97, -2.27, 53.08], [-1.97, 1.19, 51.57], [-0.97, 2.93, 50.06], [-5.97, -2.28, 47.02], [-1.97, 1.19, 45.51], [-0.97, 2.92, 44.0], [-5.97, -2.28, 40.88], [-1.97, 1.19, 39.37], [-0.97, 2.92, 37.86], [-5.97, -2.26, 34.91], [-1.96, 1.19, 33.41], [-0.92, 2.88, 31.83]], "largest_force_eV_per_A": 0.018}, "notes_on_the_results": {"warnings": ["Alone, the slab of Ge has states deep in its gap, as a face that isn't fully reconstructed does. Its bare levels, the dipole and the work may therefore be far from a real surface's, and so may the line-up where the crystals hardly bond.", "In the slab of HfS₂, the elements' potentials have shifted from the bulk's by amounts that differ by 0.46 eV, and their mean places its edges.", "The joined cell has next to no gap in r²SCAN, so the offsets depend on how the states there are filled."]}, "run_times": ["structure search with the learned potential PET-MAD and D3 (93 atoms): 117 s on 16 vCPUs (AMD EPYC).", "r²SCAN+rVV10 potentials and edges of a bulk crystal in our DFT code, 2 runs (2 to 3 atoms): 3 to 5 s each on 16 vCPUs (AMD EPYC).", "HSE06 band edges of a bulk crystal in our DFT code, 2 runs (2 to 3 atoms): 4 to 8 s each on 16 vCPUs (AMD EPYC).", "r²SCAN+rVV10 relaxation of a slab in our DFT code, 3 runs (45 to 93 atoms): 35 to 404 s each on 16 vCPUs (AMD EPYC).", "r²SCAN+rVV10 single point of a slab in our DFT code, 3 runs (45 to 93 atoms): 28 to 154 s each on 16 vCPUs (AMD EPYC)."]}